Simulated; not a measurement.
{"reaction": "InH2Cl + BH3 → InH3 + BH2Cl", "what": "Exchange of ligands in the gas: Cl on In changes places with H on the B of BH3.", "about": "One reaction of two uncharged molecules in the gas. The first is a precursor for atomic layer or chemical vapour deposition, a fragment of one or the product of its earlier exchanges, and the other a co-reactant, etchant, by-product or radical that it may meet. Such reactions run where doses overlap, and are only analogues of those on a surface. The reaction was listed by rule, so the same pair may react faster in another way, and its molecules may never have been made. Each is taken as a monomer, though some, such as BH3 and many of Al's, dimerise. Formulas show which atoms are joined, and no multiple bonds.", "method": {"program": "PySCF 2.15.1, in Gaussian basis sets with density fitting. Elements beyond Kr have scalar-relativistic core potentials, and lighter ones no relativity.", "search": "The learned potential OrbMol-v2 searched each molecule's shapes, conformers and spins. It sought the path from random guesses with the bonds half made, and by drawing the free molecules together, and followed each saddle down on both sides. Isomers of one complex are taken to interconvert freely.", "structures": "The lowest few forms of each molecule and the lowest path's saddles were relaxed in ωB97X-D3(BJ), in def2-TZVP with def2-SVP on C and H. So were that path's intermediates, and the reactants' complex and the deepest one where the potential binds them by over 34 kJ/mol, in one whole spin. That functional also gave the harmonic vibrations (by finite differences), the dipoles, the Mayer bond orders and the Hirshfeld charges, whose free atoms are spherical, spin-restricted Hartree–Fock ones.", "energies": "Single points on those structures in def2-TZVPD, with no counterpoise correction. ωB97M-V is the main method, and each molecule has the spin that is lowest in it. Open shells are unrestricted, and so is a singlet saddle, pair's complex or molecule with a partly filled d shell, where ωB97X-D3(BJ) finds that lower. Those states were tested for stability only in that functional, from which the others start. The d⁰ molecules of Cr, Ru and Os were tested too, unless a doubt says otherwise, but are taken as open shells only where all four functionals prefer that by 8 kJ/mol or more, since exact exchange favours it. Other singlet molecules are restricted and untested. r²SCAN has no exact exchange, and usually puts barriers too low. Spin–orbit coupling is left out, but for the levels of free O, OH and halogen atoms, which are from separate first-order PBE0 runs in our DFT code.", "CCSD(T)": "On restricted Hartree–Fock orbitals with a frozen core, in def2-TZVPP, plus MP2's change on going to def2-QZVPP. It isn't extrapolated to a complete basis. Transition metals' outer s and p shells, and the d shells of Ga to Br and In to I, are correlated in these valence bases with no counterpoise correction, which overbinds their saddles and complexes (by up to 26 kJ/mol, or 39%, in a few tests in MP2).", "thermal_terms": "Ideal gases at 1 bar, of rigid rotors with unscaled harmonic vibrations, each in one conformer. The entropy of modes under about 100 cm⁻¹ is damped by Grimme's formula. All the methods share these terms.", "rates": "Transition-state theory from the free reactants over each saddle, with Eckart's tunnelling. That is in series with their meeting, as hard spheres 5 Å across, and with the products' parting, by detailed balance with such a meeting (or for a single product, with its falling apart at kT/h). They're forward rates, in the limit of high pressure, with any complex in a steady state. An error of 10 kJ/mol changes one eightfold at 300 °C. The shared entropies' error can be tenfold too, and isn't in the spread."}, "known_errors": ["Against measurements on small molecules, ωB97M-V missed three of our five marks. Its reaction enthalpies are off by 7 kJ/mol on average (8%) in 27 cases with no transition metal, which passed, and by 20 (24%) in 14 with one, which missed. Its 16 rates of abstraction are off threefold on average, which passed. Its 12 other rates are off twentyfold, and their changes between like cases by 106%, which missed. The worst are its only two of transition metals: Ti(NMe2)4 with NH3 is ten million times too slow, for no known reason, and Fe(CO)4 with H2, which changes spin, 20,000 times too fast. Its 20 activation energies are off by 7 kJ/mol (42%), which missed. In that order CCSD(T), which lacks that Ti case, is off by 6%, 16%, elevenfold, eightfold and 21%. Four more cases have no calculated rate. Nearly all the rates are of silanes and germanes, and none is of Mo, W, Ru, Rh or Ir, nor of an exchange between centres, a silylation, an addition to an oxo or a transfer of O.", "In 47 random cases with a rate, most of them small, a separate search from other random starts gave one over ten times higher in 1 (2%), by 300,000 times, and over ten times lower in 2.", "DFT refines only the potential's lowest saddle for a stage, unless that fails. "], "molecules": {"InH2Cl": {"spin": "singlet", "reacting_bonds": ["In–Cl 2.33 Å, order 0.96"], "charges_e": ["In +0.55"], "dipole_D": 2.86, "symmetry_number": 2}, "BH3": {"spin": "singlet", "reacting_bonds": ["B–H 1.20 Å, order 0.98"], "charges_e": ["B +0.18"], "dipole_D": 0.0, "symmetry_number": 6}, "InH3": {"spin": "singlet", "reacting_bonds": ["In–H 1.72 Å, order 0.96"], "charges_e": ["In +0.45"], "dipole_D": 0.0, "symmetry_number": 6}, "BH2Cl": {"spin": "singlet", "reacting_bonds": ["B–Cl 1.74 Å, order 1.32"], "charges_e": ["B +0.17"], "dipole_D": 0.64, "symmetry_number": 2}}, "reaction_enthalpy_at_298_K_kJ_mol": {"ωB97M-V": 24.2, "PW6B95-D3(BJ)": 25.2, "PBE0-D3(BJ)": 22.4, "r²SCAN-D4": 24.8, "CCSD(T)": 29.3, "range": "6.9 kJ/mol, 27% of their mean size", "signs": "agree"}, "of_which_zero_point_kJ_mol": -3.1, "reaction_entropy_at_298_K_J_mol_K": -0.8, "ωB97M-V_reaction_free_energy_at_1_bar_kJ_mol": {"100 °C": 24.5, "200 °C": 24.7, "300 °C": 24.9, "400 °C": 25.1}, "paths": [{"whole_spin": "singlet", "tries": 64, "path": "The lowest found. A lower one may exist.", "stages": [{"no_barrier": "On the potential the free reactants can fall together into an intermediate with both the old and the new bonds with no barrier. ωB97X-D3(BJ) single points at 21 places on that approach, from +0 to -97 kJ/mol over those molecules in their lowest spins, show none over 4 kJ/mol, though one between two of them wouldn't show, and that functional and basis tend to bind more than ωB97M-V does."}, {"no_barrier": "On the potential the free products can fall together into an intermediate with both the old and the new bonds with no barrier. ωB97X-D3(BJ) single points at 16 places on that approach, from +0 to -137 kJ/mol over those molecules in their lowest spins, show none over 4 kJ/mol, though one between two of them wouldn't show, and that functional and basis tend to bind more than ωB97M-V does."}], "lowest_complexes_found": [{"what": "the reactants' complex", "enthalpy_over_the_free_reactants_at_298_K_kJ_mol": {"ωB97M-V": -110.2, "PW6B95-D3(BJ)": -120.5, "PBE0-D3(BJ)": -127.9, "r²SCAN-D4": -127.5, "range": "17.7 kJ/mol, 15% of their mean size", "signs": "agree"}, "entropy_at_298_K_J_mol_K": -135.1, "parting": ["In–Cl 2.31 Å, order 1.00", "B–H 1.29 Å, order 0.61"], "forming": ["In–H 1.95 Å, order 0.34", "B–Cl 3.88 Å, order 0.00"], "other_bonds_between_the_two": ["In–B 2.35 Å, order 0.38", "H–B 1.29 Å, order 0.61"], "charge_on_the_first_reactants_atoms_e": 0.24}, {"what": "an intermediate with both the old and the new bonds", "enthalpy_over_the_free_reactants_at_298_K_kJ_mol": {"ωB97M-V": -79.7, "PW6B95-D3(BJ)": -87.4, "PBE0-D3(BJ)": -93.7, "r²SCAN-D4": -93.6, "range": "14.0 kJ/mol, 16% of their mean size", "signs": "agree"}, "entropy_at_298_K_J_mol_K": -134.3, "parting": ["In–Cl 2.49 Å, order 0.48", "B–H 1.28 Å, order 0.66"], "forming": ["In–H 1.97 Å, order 0.30", "B–Cl 1.98 Å, order 0.75"], "other_bonds_between_the_two": ["In–B 2.67 Å, order 0.15"], "charge_on_the_first_reactants_atoms_e": 0.23}]}], "rates": {"no_saddle": "The methods enter only by the reaction's free energy, so their agreement says nothing of the rate's error.", "°C": [100, 200, 300, 400], "log10_rate_constant_cm3_per_molecule_and_s": {"ωB97M-V": [-12.9, -12.1, -11.6, -11.2], "PW6B95-D3(BJ)": [-13.0, -12.2, -11.7, -11.3], "PBE0-D3(BJ)": [-12.6, -11.9, -11.4, -11.1], "r²SCAN-D4": [-12.9, -12.2, -11.7, -11.3], "CCSD(T)": [-13.6, -12.7, -12.1, -11.6], "range": [1.0, 0.8, 0.7, 0.5]}, "ωB97M-V_log10_chance_per_collision": [-3.7, -2.9, -2.5, -2.2], "ωB97M-V_limited_at_300_°C_by": "the products' parting, so this is only a ceiling, and the need to line up can make the real rate far lower"}, "run_times": ["search over shapes, conformers and spins, with the learned potential OrbMol-v2, 4 runs (4 atoms): 9 to 13 s each on 4 vCPUs (AMD EPYC, Intel Xeon).", "ωB97X-D3(BJ) relaxations and vibrations, and single points in four functionals, in PySCF, 4 runs (4 atoms): 14 to 42 s each on 4 vCPUs (AMD EPYC, Intel Xeon).", "search for a reaction's path, with the learned potential OrbMol-v2 (8 atoms): 156 s on 16 vCPUs (AMD EPYC).", "ωB97X-D3(BJ) single points along a path, in PySCF, 2 runs (8 atoms): 88 to 107 s each on 4 vCPUs (AMD EPYC).", "ωB97X-D3(BJ) relaxation of a complex, its vibrations, and single points in four functionals, in PySCF, 2 runs (8 atoms): 202 to 206 s each on 4 vCPUs (AMD EPYC).", "CCSD(T) in a triple-zeta basis, and MP2 in that and a quadruple-zeta one, in PySCF, 4 runs (4 atoms): 5 to 42 s each on 4 vCPUs (AMD EPYC, Intel Xeon)."]}